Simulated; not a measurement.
{"formula": "CsAg2P6O18", "space_group": "C2/m", "property": "band gap", "method": {"name": "HSE06, without phonons or spin–orbit coupling", "program": "dft", "known_error": "In our tests HSE06 and r²SCAN disagreed on which magnets are half-metals, as on Co₂MnSi and Co₂FeSi, and we have no test of one spin's gap against measurement."}, "notes": ["HSE06 exaggerates a metal's splitting of the spins, and can make a half-metal of one that really has no such gap, or no moments.", "The calculation keeps the crystal's symmetry, so it could miss a gap that needs orbitals or charges to order, or atoms to pair.", "The remaining notes are on the crystal's structure and ground state.", "Without a U, r²SCAN can turn an insulating oxide or halide with moments into a metal.", "r²SCAN can give a metal moments that are too large, or that the real one lacks, and can choose the wrong order."], "caution": "The crystal's structure or ground state is in some doubt; see the notes after the results.", "values": {"band_gap_eV": 0.0, "gap_of_one_spin_eV": 2.15, "sizes_of_the_largest_moments_within_atomic_spheres_μB": {"Ag": 0.33}}, "structure": {"cell": {"a": 12.67, "b": 13.075, "c": 5.314, "beta": 114.15}, "sites": [["Cs", "2a", 0, 0, 0], ["Ag", "4e", 0.25, 0.25, 0], ["P", "4h", 0, 0.2543, 0.5], ["P", "8j", 0.1697, 0.3871, 0.3762], ["O", "4i", 0.3784, 0, 0.6279], ["O", "8j", 0.0561, 0.3276, 0.3552], ["O", "8j", 0.0889, 0.1903, 0.7206], ["O", "8j", 0.1749, 0.3742, 0.0982], ["O", "8j", 0.2285, 0.1365, 0.3682]], "relaxed_in": "r²SCAN", "starting_structure": "a guess, made by putting other elements into another crystal's structure, and relaxing or resizing it with learned potentials"}, "ground_state": {"method": "r²SCAN", "program": "dft", "energy_above_hull_meV_per_atom": 0, "band_gap_eV": 0.0, "magnetic_order": "ferromagnetic", "kind_of_order_is_decided_in_this_method": false}, "notes_on_the_results": {"notes": ["The bands touch, cross or nearly do, so any gap is under 0.05 eV.", "The band edges aren't followed once the gap has closed, so how far the bands overlap or have crossed is unknown.", "It is a half-metal in HSE06: the minority spin has a gap of 2.15 eV, with the Fermi level about 1.1 eV above the gap's lower edge.", "In r²SCAN it is a half-metal too.", "The remaining notes are on the crystal's structure and ground state.", "The magnetic order is undecided, since the lowest states are too close to rank with confidence."]}, "run_times": {"this_property": ["HSE06 single point with band energies, 2 runs (27 atoms, 45 k-points, bands at 10 k-points, spin-polarised): 37 to 87 s each on 32 vCPUs.", "PBEsol+U single point, 2 runs (27 atoms, 12 k-points, spin-polarised): 19 to 23 s each on 4 vCPUs (Intel Xeon).", "PBEsol+U search for the lowest filling of the orbitals (27 atoms, 12 k-points, spin-polarised, light settings): 6.3 min on 4 vCPUs (Intel Xeon).", "Together these used 94 vCPU-minutes."]}}